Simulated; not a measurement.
{"series": "On chlorinated monoclinic HfO₂(-111), with 9.2 Cl per nm², one Hf atom takes one SMe₂ after another", "what_changes": "their number", "about": "These values are gathered from the members' own records, and the series may have further members that aren't given here. A pair of members is compared in the methods that have both. The methods disagree on it if two put it in opposite orders, each by more than any stated margin, and it's otherwise too close to tell if one is within that margin. Signs are counted likewise. A percentage is null where the mean size is within the margin. Agreement between methods doesn't show that they're right.", "quantities": [{"quantity": "the energy of the whole removal from this site, in eV", "methods_and_checks": ["A model of a step in thermal atomic layer etching. Materials and reagents are varied systematically, so this pair needn't be a known or workable etch. Each value is the energy of its equation's right side less the left, so a large positive one is a very unfavourable step. What isn't in square brackets is a gas. Each gas is the one written molecule, though some would condense or form dimers, as those of Al and Ga do strongly. Plane-wave PAW DFT, with no zero-point terms. Learned potentials proposed the structures, r²SCAN+rVV10 converged them, and any other method is a single point on those. RPBE has no dispersion term, so can put a state that dispersion binds, as it does a large adsorbed molecule, far too high. This sort of step hasn't been checked against measurements on surfaces. With two or more ligands on the atom, one search alone can miss a far lower form. "], "members": [{"member": "1", "note": "[surface] + SMe₂ → [vacancy] + HfCl₄(SMe₂). It starts from a rebuilt surface, 0.76 eV below the prepared one in r²SCAN+rVV10, in which the Hf atom has already come out onto the surface, 3.2 Å from its site, and has 5 Cl and 1 O as neighbours. Some O and Cl have also changed sites. Around the vacancy, 1 of the surface's own O has changed site. That state's energy includes this, on which the methods can differ much. Its own record lists a doubt.", "r²SCAN+rVV10": 1.43, "HSE06-D3(BJ)": 1.69, "rev-vdW-DF2": 1.11, "ωB97M-V": 1.69}, {"member": "2", "note": "[surface] + 2 SMe₂ → [vacancy] + HfCl₄(SMe₂)₂. It starts from a rebuilt surface, 0.76 eV below the prepared one in r²SCAN+rVV10, in which the Hf atom has already come out onto the surface, 3.2 Å from its site, and has 5 Cl and 1 O as neighbours. Some O and Cl have also changed sites. Around the vacancy, 1 of the surface's own O has changed site. That state's energy includes this, on which the methods can differ much. Its own record lists a doubt.", "r²SCAN+rVV10": 0.58, "HSE06-D3(BJ)": 0.87, "rev-vdW-DF2": 0.38, "ωB97M-V": 0.82}]}]}